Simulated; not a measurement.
{"property": "how strain changes a point defect's energies", "host": "polar orthorhombic HfO2", "formula": "HfO2", "defect": "C on a site of O", "symbol": "C_O", "method": "Plane-wave PAW DFT, in a supercell of 144 sites with one k-point away from Γ, Gaussian smearing of 0.01 eV and no symmetry, at 0 K and without vibrations, dispersion or spin–orbit coupling. Each charge starts from its own lowest site, structure and spin, which a search of many sites, rebonded shapes and random moves had found in r²SCAN and HSE06, without strain and with an older build. HSE06 relaxed the atoms to 0.005 eV/Å without strain, and to 0.01 at each strain of the series. DD-r²SCAN and r²SCAN each moved the atoms again, without strain. Each method has its own lattice and elastic constants, and its cutoff's middle is 510 eV in HSE06, 570 eV in DD-r²SCAN and 570 eV in r²SCAN. DD-r²SCAN is a dielectric-dependent global hybrid on r²SCAN, whose 21.2% of exact exchange is the inverse of r²SCAN's optical permittivity. Each relaxed cell was searched for lower electronic states, with an open shell's net spin held. A strained one starts from the unstrained structure and magnetic order, so another form may come lower under strain. Dipoles come from the stress less the perfect supercell's, averaged over the defect's own symmetry. Charged formation energies have Kumagai and Oba's correction, with r²SCAN's static permittivity and its slope in the strain. Their dipoles take the band edge's own slope, in place of the program's estimated offset.", "known_error": "Against measurements, and as a share of their mean size, HSE06 missed the volumes of 12 dopants in Si, Ge, GaAs and diamond by 20% on average, the pressure shifts of 16 levels in Si, Ge, GaAs and InP by 19%, and the traceless dipoles of 6 defects in Si and diamond by 26%, with every clear sign right. Most of those levels' shifts are largely the band's own. No other host was checked, and so no oxide or nitride.", "definitions": "Strain and stress are positive in tension. The conventional cell's a lies along x and its b in the plane of x and y, and tensors are listed as xx, yy, zz, yz, xz and xy. The elastic dipole is minus the formation energy's slope in the strain, with the atoms' chemical potentials fixed. The relaxation volume is that energy's slope in the pressure, where 1 Å³ is 6.24 meV/GPa. It's the crystal's change of volume at a fixed number of sites. An atom's listed neighbours are only its nearest, and may leave out bonds that are over about a tenth longer. A charged defect's values depend on where its electrons go, and have the Fermi level tied to the valence band's top unless they name the conduction band. Where a strain splits either edge, dipoles and slopes take its mean, while the series takes the highest valence state and the lowest conduction one. Under biaxial strain the crystal is a film on the named plane with a free face, and under uniaxial stress a bar along the named direction with free sides, both by linear elasticity. The values hold only for the printed form and its copies under the host's symmetry. Any form on an unlike site or along an unlike bond wasn't strained, though it can lie close in energy and have slopes of the other sign.", "notes": ["By the search it can also take the charge +2, +3, +4 and +6, at which it wasn't strained.", "All the methods share a supercell and k-point that needn't have the host's symmetry. Where an unpaired electron has nearly equal orbitals to choose from, that can pick one or turn the dipole.", "At a biaxial strain of -2% in HSE06, the charge -1 may have changed its form, as its energy is 27 meV lower than the stresses account for."], "host_crystal": {"space_group": "Pca2_1", "a_b_c_Å": {"HSE06": [5.245, 5.034, 5.061], "DD-r²SCAN": [5.226, 5.017, 5.043], "r²SCAN": [5.246, 5.03, 5.059]}, "volume_per_atom_Å3": {"HSE06": 11.14, "DD-r²SCAN": 11.02, "r²SCAN": 11.12}, "bulk_modulus_GPa": {"HSE06": 222, "DD-r²SCAN": 235, "r²SCAN": 223}, "elastic_constants_in_HSE06_GPa": {"C11": 384, "C12": 146, "C13": 108, "C22": 425, "C23": 134, "C33": 416, "C44": 100, "C55": 93, "C66": 137}, "band_gap_eV": {"HSE06": 6.09, "DD-r²SCAN": 6.9, "r²SCAN": 4.94}, "gap_under_pressure_meV_per_GPa": {"HSE06": 8.8, "DD-r²SCAN": 11.3, "r²SCAN": 11.1}, "dipole_to_add_per_unit_charge_for_the_conduction_band_in_HSE06_eV": [-0.1, 2.9, 3.4, 0.0, 0.0, 0.0]}, "states": [{"charge": 1, "net_spin_μB": 1, "structure_in_HSE06": {"point_group_within_0.04_Å": "1", "in_words": "One C has 1 O at 1.43 Å and 2 Hf at 2.21 to 2.23 Å, and lies 0.46 Å from a site of O, which in the perfect crystal has 4 neighbours at a mean 2.18 Å. The host's other largest moves are O by 0.66 Å. The largest moments, in μB, are 0.51 on C and 0.12 on O.", "nearest_atoms_Å": ["C 0.00 0.00 0.00", "O -0.07 -0.01 1.43", "Hf -1.79 1.05 0.77", "Hf 1.27 -1.61 0.88"]}, "Bader_charges_and_volumes_in_HSE06": "C -0.62 e and 11.3 Å³; the perfect host's Hf +2.78 e and 9.7 Å³; the perfect host's O -1.39 e and 11.9 Å³", "elastic_dipole_eV": {"HSE06": [15.4, 9.4, -7.5, 3.4, 0.5, -2.8], "DD-r²SCAN": [15.7, 9.4, -8.8, 3.5, 0.2, -3.1], "r²SCAN": [14.9, 9.0, -8.7, 3.3, 0.4, -3.0]}, "relaxation_volume_Å3": {"HSE06": 4.2, "DD-r²SCAN": 3.5, "r²SCAN": 3.5}, "relaxation_volume_with_the_Fermi_level_at_the_conduction_band_Å3": {"HSE06": 5.6, "DD-r²SCAN": 5.3, "r²SCAN": 5.3}, "slopes_of_the_formation_energy": {"meV_per_%_of_biaxial_strain": {"(0 0 1)": {"HSE06": -291, "DD-r²SCAN": -304, "r²SCAN": -291}}, "meV_per_%_of_strain_under_uniaxial_stress": {"[1 0 0]": {"HSE06": -139, "DD-r²SCAN": -144, "r²SCAN": -137}}}}, {"charge": -1, "net_spin_μB": 1, "structure_in_HSE06": {"point_group_within_0.04_Å": "1", "in_words": "One C has 4 Hf at 2.13 to 2.21 Å and 2 O at 2.52 to 2.53 Å, and lies on a site of O, which in the perfect crystal has 4 neighbours at a mean 2.18 Å. The largest moments, in μB, are 0.52 on C and 0.10 on Hf.", "nearest_atoms_Å": ["C 0.00 0.00 0.00", "Hf 1.45 -0.90 -1.27", "Hf -1.58 -0.90 1.23", "Hf 1.09 1.45 1.23", "Hf -1.18 1.44 -1.20", "O -0.14 0.07 2.52", "O -0.14 0.09 -2.53"]}, "Bader_charges_and_volumes_in_HSE06": "C -1.59 e and 13.6 Å³", "elastic_dipole_eV": {"HSE06": [7.8, 10.6, 3.5, -0.1, -1.2, -1.0], "DD-r²SCAN": [8.6, 11.3, 4.1, -0.2, -1.3, -1.1], "r²SCAN": [7.8, 10.4, 3.7, -0.2, -1.2, -1.0]}, "relaxation_volume_Å3": {"HSE06": 5.1, "DD-r²SCAN": 5.3, "r²SCAN": 5.1}, "relaxation_volume_with_the_Fermi_level_at_the_conduction_band_Å3": {"HSE06": 3.7, "DD-r²SCAN": 3.5, "r²SCAN": 3.3}, "slopes_of_the_formation_energy": {"meV_per_%_of_biaxial_strain": {"(0 0 1)": {"HSE06": -164, "DD-r²SCAN": -175, "r²SCAN": -160}}, "meV_per_%_of_strain_under_uniaxial_stress": {"[1 0 0]": {"HSE06": -41, "DD-r²SCAN": -45, "r²SCAN": -40}}}}, {"charge": -2, "net_spin_μB": 0, "structure_in_HSE06": {"point_group_within_0.1_Å": "1", "in_words": "One C has 4 Hf at 2.07 to 2.13 Å, and lies on a site of O, which in the perfect crystal has 4 neighbours at a mean 2.18 Å.", "nearest_atoms_Å": ["C 0.00 0.00 0.00", "Hf -1.39 -0.91 -1.24", "Hf -1.04 1.34 1.23", "Hf 1.14 1.31 -1.22", "Hf 1.49 -0.90 1.22"]}, "Bader_charges_and_volumes_in_HSE06": "C -1.94 e and 13.9 Å³", "elastic_dipole_eV": {"HSE06": [6.0, 14.8, 14.4, 0.0, 0.4, 2.3], "DD-r²SCAN": [7.0, 15.9, 15.4, -0.1, 0.5, 2.5], "r²SCAN": [6.3, 14.7, 14.6, -0.1, 0.5, 2.3]}, "relaxation_volume_Å3": {"HSE06": 8.3, "DD-r²SCAN": 8.6, "r²SCAN": 8.4}, "relaxation_volume_with_the_Fermi_level_at_the_conduction_band_Å3": {"HSE06": 5.5, "DD-r²SCAN": 5.0, "r²SCAN": 4.8}, "slopes_of_the_formation_energy": {"meV_per_%_of_biaxial_strain": {"(0 0 1)": {"HSE06": -125, "DD-r²SCAN": -136, "r²SCAN": -123}}, "meV_per_%_of_strain_under_uniaxial_stress": {"[1 0 0]": {"HSE06": 7, "DD-r²SCAN": 5, "r²SCAN": 7}}}}], "levels": [{"transition": "(+1/-1)", "above_the_valence_band_eV": {"HSE06": 3.07, "DD-r²SCAN": 3.44, "r²SCAN": 2.22}, "growth_of_its_distance_from_the_valence_band_meV_per_GPa": {"HSE06": 3, "DD-r²SCAN": 6, "r²SCAN": 5}, "growth_of_its_distance_from_the_conduction_band_meV_per_GPa": {"HSE06": 6, "DD-r²SCAN": 6, "r²SCAN": 6}}, {"transition": "(-1/-2)", "above_the_valence_band_eV": {"HSE06": 3.1, "DD-r²SCAN": 3.63, "r²SCAN": 2.38}, "growth_of_its_distance_from_the_valence_band_meV_per_GPa": {"HSE06": 19, "DD-r²SCAN": 20, "r²SCAN": 20}, "growth_of_its_distance_from_the_conduction_band_meV_per_GPa": {"HSE06": -11, "DD-r²SCAN": -9, "r²SCAN": -9}}], "agreement_of_the_methods": "Each of the defect's volumes and slopes has 3 methods. Of the 15 that aren't close to zero, they agree on every sign, and their range is a median 8% of the largest size. They agree on the order of the charges' volumes.", "series_in_HSE06": {"hydrostatic_pressure": {"volume_change_%": [-1.5, 0.0, 1.5], "pressure_GPa": [3.48, 0.0, -3.15], "band_gap_eV": [6.121, 6.085, 6.062], "charge_+1": {"change_in_formation_energy_meV": [82, 0, -94], "the_same_at_the_conduction_band_meV": [118, 0, -118], "mean_distance_from_C_to_its_1_nearest_O_Å": [1.437, 1.434, 1.43]}, "charge_-1": {"change_in_formation_energy_meV": [112, 0, -103], "mean_distance_from_C_to_its_4_nearest_Hf_Å": [2.172, 2.183, 2.194]}, "charge_-2": {"change_in_formation_energy_meV": [180, 0, -165], "mean_distance_from_C_to_its_4_nearest_Hf_Å": [2.095, 2.105, 2.114]}, "(+1/-1)_above_the_valence_band_eV": [3.088, 3.073, 3.069], "(-1/-2)_above_the_valence_band_eV": [3.163, 3.096, 3.034], "notes": ["At +1.5%, the two levels of the charge -1 are in reverse order, so it isn't stable at any Fermi level there."]}, "biaxial_strain_on_(0 0 1)": {"strain_%": [-2.0, -1.0, 0.0, 1.0, 2.0], "stress_GPa": [-10.51, -5.04, 0.0, 4.52, 8.34], "volume_change_per_unit_strain": 1.42, "band_gap_eV": [6.093, 6.098, 6.085, 6.081, 6.102], "rise_of_the_valence_top_beyond_its_mean_slope_meV": [17, -2, 0, -3, -18], "charge_+1": {"change_in_formation_energy_meV": [601, 290, 0, -288, -568], "the_same_at_the_conduction_band_meV": [608, 303, 0, -293, -551], "mean_distance_from_C_to_its_1_nearest_O_Å": [1.437, 1.436, 1.434, 1.431, 1.428]}, "charge_-1": {"change_in_formation_energy_meV": [181, 153, 0, -165, -316], "mean_distance_from_C_to_its_4_nearest_Hf_Å": [2.162, 2.176, 2.183, 2.192, 2.203]}, "charge_-2": {"change_in_formation_energy_meV": [215, 129, 0, -122, -224], "mean_distance_from_C_to_its_4_nearest_Hf_Å": [2.088, 2.096, 2.105, 2.113, 2.122]}, "(+1/-1)_above_the_valence_band_eV": [2.863, 3.005, 3.073, 3.134, 3.199], "(-1/-2)_above_the_valence_band_eV": [3.13, 3.072, 3.096, 3.14, 3.189], "notes": ["At +2%, the two levels of the charge -1 are in reverse order, so it isn't stable at any Fermi level there."]}, "uniaxial_stress_along_[1 0 0]": {"strain_%": [-1.0, 0.0, 1.0], "stress_GPa": [-3.36, 0.0, 3.11], "volume_change_per_unit_strain": 0.54, "band_gap_eV": [6.071, 6.085, 6.102], "charge_+1": {"change_in_formation_energy_meV": [136, 0, -138], "the_same_at_the_conduction_band_meV": [121, 0, -122], "mean_distance_from_C_to_its_1_nearest_O_Å": [1.434, 1.434, 1.434]}, "charge_-1": {"change_in_formation_energy_meV": [41, 0, -41], "mean_distance_from_C_to_its_4_nearest_Hf_Å": [2.179, 2.183, 2.187]}, "charge_-2": {"change_in_formation_energy_meV": [-7, 0, 8], "mean_distance_from_C_to_its_4_nearest_Hf_Å": [2.1, 2.105, 2.109]}, "(+1/-1)_above_the_valence_band_eV": [3.026, 3.073, 3.122], "(-1/-2)_above_the_valence_band_eV": [3.048, 3.096, 3.144]}}, "run_times": ["HSE06 relaxation and search for lower states of the perfect supercell, in the DFT code (144 atoms): 43 s on one H200.", "HSE06 relaxation and search for lower states, in the DFT code, 4 runs (144 atoms): 41 to 72 s each on one H200.", "HSE06 relaxations and searches for lower states under strain of the perfect supercell, in the DFT code, 3 runs (144 atoms): 71 to 142 s each on one H200.", "HSE06 relaxations and searches for lower states under strain, in the DFT code, 3 runs (144 atoms): 261 to 355 s each on one H200.", "DD-r²SCAN relaxation and search for lower states of the perfect supercell, in the DFT code (144 atoms): 57 s on one H100.", "DD-r²SCAN relaxation and search for lower states, in the DFT code, 3 runs (144 atoms): 58 to 71 s each on one H200.", "r²SCAN relaxation and search for lower states of the perfect supercell, in the DFT code (144 atoms): 171 s on 16 vCPUs (AMD EPYC).", "r²SCAN relaxation and search for lower states, in the DFT code, 3 runs (144 atoms): 141 to 292 s each on 16 vCPUs (AMD EPYC)."]}